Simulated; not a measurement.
{"title": "Ordered monolayers of R–COOH (R = 11-hydroxyundecyl) on bare NiAl(110)", "method": "Plane-wave PAW DFT in VASP 6.6.1, at 0 K with no vibrations. rev-vdW-DF2 relaxed the structures, and r²SCAN+rVV10, optB88-vdW and BEEF-vdW are single points on those. The three vdW-DFs use VASP's recommended PAW datasets at 500 eV, and r²SCAN+rVV10 harder ones at 600 eV. The single points have real-space projectors, a dipole correction and on a metal a finer mesh of k-points than the relaxations. Smearing is Gaussian, of 0.15 eV on a metal and otherwise 0.03, and energies are extrapolated to none. At each density, rigid molecules with extended chains were packed from random starts, the learned potential PET-MAD-S with D3 relaxed and varied the best of those, and DFT relaxed the lowest few. The free molecule is the lowest of up to four conformers, with its chain extended.", "known_errors": "This kind of calculation missed our marks against measured monolayers, each of which was compared at its measured density, or else at the one with the lowest energy per molecule. For 33 layers the change of work function was off by 0.5 to 0.6 eV (69 to 87%, by the functional), mostly too negative, which is about as poor as guessing one value. Only 8 of those were measured from a clean face, and there rev-vdW-DF2 was off by 0.4 eV (56%). The tilts of 22 were off by 23° (109%), mostly too large. The thicknesses of 13 were off by 18%, and the densities of 18 by 19%, both mostly too small. The energies are unchecked. A second, harder search of 55 random layers found a packing over 0.1 eV lower for 3 of them, by up to 0.3 eV (16%). It moved their changes of work function, which depend strongly on the packing, by about 0.14 eV (12%) on average, and by up to 1.6 eV. Finer k-points moved 16 layers' energies by at most 0.02 eV (0.3% on average). The layer is a perfect crystal with at most three molecules in its cell, on a flat face. So small a cell can space the heads unevenly, which overstates a layer's crowding. A real layer has disordered chains, domains and pinholes, and may rebuild the face, as thiolates do on Cu, Ag and Au by binding adatoms. The search started from the stated form of the head, with acidic protons free to move, so another form may be lower. No barrier to forming the layer, or to its falling apart, was calculated. The energies leave out the entropy that a gas loses on binding, and any solvent, so they don't by themselves say which density forms. ", "face": {"name": "bare NiAl(110)", "made": "The slab was cut from the bulk crystal, with 4 atomic layers. The lowest 2 are held at the bulk's places. It keeps the lattice constants of r²SCAN+rVV10, and was relaxed again in each layer's own cell."}, "molecule": {"formula": "C₁₂H₂₄O₃", "smiles": "OC(=O)CCCCCCCCCCCO", "R": "11-hydroxyundecyl"}, "equation": "R–COOH → RCOO* + ½ H₂", "notation": "* marks what is on the face, and a negative energy is downhill from the clean face and the gas. A tilt is from the face's normal, and the thickness runs from the clean face's highest atom to each molecule's highest, both other than H, and is averaged over the cell's molecules. The change of work function is that of the vacuum level over the face, against that under the slab.", "layers": [{"molecules_per_nm²": 4.33, "area_per_molecule_Å²": 23.1, "molecules_in_the_cell": 1, "k_points": "9×9", "energy_of_the_equation_per_molecule_eV": {"rev-vdW-DF2": -2.47, "r²SCAN+rVV10": -2.45, "optB88-vdW": -3.01, "BEEF-vdW": -2.2}, "energy_per_area_in_rev-vdW-DF2_eV_per_nm²": -10.7, "change_of_work_function_eV": {"rev-vdW-DF2": -1.54, "r²SCAN+rVV10": -1.71, "optB88-vdW": -1.51, "BEEF-vdW": -1.46}, "work_function_of_the_clean_slab_eV": {"rev-vdW-DF2": 4.95, "r²SCAN+rVV10": 4.9, "optB88-vdW": 4.92, "BEEF-vdW": 4.93}, "tilt_of_each_tail_degrees": [40], "thickness_Å": 14.3, "gauche_bonds_within_the_cell's_tails": 0, "each_molecule's_bonds_to_the_face_Å": ["O–Al 1.90, O–Al 1.91"], "packings_relaxed_with_the_potential": 80, "DFT's_other_packings_above_it_eV_per_molecule": [0.02, 0.11]}, {"molecules_per_nm²": 3.46, "area_per_molecule_Å²": 28.9, "molecules_in_the_cell": 2, "k_points": "5×6", "energy_of_the_equation_per_molecule_eV": {"rev-vdW-DF2": -2.44, "r²SCAN+rVV10": -2.44, "optB88-vdW": -2.96, "BEEF-vdW": -2.19}, "energy_per_area_in_rev-vdW-DF2_eV_per_nm²": -8.5, "change_of_work_function_eV": {"rev-vdW-DF2": -1.77, "r²SCAN+rVV10": -1.91, "optB88-vdW": -1.73, "BEEF-vdW": -1.69}, "work_function_of_the_clean_slab_eV": {"rev-vdW-DF2": 4.89, "r²SCAN+rVV10": 4.86, "optB88-vdW": 4.88, "BEEF-vdW": 4.89}, "tilt_of_each_tail_degrees": [52, 51], "thickness_Å": 12.1, "gauche_bonds_within_the_cell's_tails": 0, "each_molecule's_bonds_to_the_face_Å": ["O–Al 1.90, O–Al 1.92", "O–Al 1.89, O–Al 1.92"], "packings_relaxed_with_the_potential": 80, "DFT's_other_packings_above_it_eV_per_molecule": [0.15, 0.19]}], "between_the_densities": {"molecules_per_nm²_with_the_lowest_energy_per_molecule": {"rev-vdW-DF2": 4.33, "r²SCAN+rVV10": 4.33, "optB88-vdW": 4.33, "BEEF-vdW": 4.33}, "one_density_is_within_0.05_eV_of_the_lowest_in_every_method": true, "energy_of_each_added_molecule_eV": {"from 3.46 to 4.33 per nm²": {"rev-vdW-DF2": -2.6, "r²SCAN+rVV10": -2.5, "optB88-vdW": -3.2, "BEEF-vdW": -2.3}}, "note": "An added molecule's energy is a small difference between two layers, which magnifies their errors several times."}, "structure_of_one_layer": {"molecules_per_nm²": 4.33, "cell_Å": [[-2.857, 4.041, 0.0], [-2.857, -4.041, 0.0], [0.0, 0.0, 42.0]], "atoms_Å": ["Ni -2.86 2.02 1.00 held", "Al -4.29 0.00 1.00 held", "Ni 0.00 0.00 3.02 held", "Al -1.43 -2.02 3.02 held", "Ni -2.86 -2.01 5.04", "Al -1.43 0.01 5.02", "Ni -2.87 -0.01 6.88", "Al -1.42 2.05 7.39", "Ni -2.86 -2.02 1.00 held", "Al -1.43 0.00 1.00 held", "Ni -2.86 0.00 3.02 held", "Al -1.43 2.02 3.02 held", "Ni -2.86 2.02 5.14", "Al -4.29 0.01 5.01", "Ni 0.01 0.05 6.89", "Al -1.44 -1.98 7.35", "O 1.13 -2.15 9.26", "C -0.02 -2.31 9.82", "O -1.13 -2.12 9.22", "C -0.04 -2.85 11.23", "C -1.44 -3.03 11.81", "C -1.42 -3.69 13.19", "C -2.81 -3.87 13.79", "C -2.79 -4.56 15.16", "C -4.18 -4.74 15.76", "C -4.17 -5.42 17.13", "C -5.56 -5.60 17.73", "C -5.55 -6.29 19.10", "C -6.96 -6.50 19.66", "C -6.94 -7.22 21.00", "O -8.26 -7.60 21.45", "H 0.48 -3.83 11.17", "H 0.60 -2.21 11.86", "H -2.05 -3.63 11.11", "H -1.95 -2.05 11.87", "H -0.79 -3.10 13.88", "H -0.92 -4.68 13.11", "H -3.44 -4.45 13.09", "H -3.30 -2.88 13.89", "H -2.16 -3.98 15.85", "H -2.30 -5.55 15.06", "H -4.82 -5.31 15.06", "H -4.67 -3.74 15.86", "H -3.53 -4.85 17.82", "H -3.68 -6.42 17.03", "H -6.19 -6.19 17.03", "H -6.05 -4.61 17.82", "H -5.04 -7.27 19.01", "H -4.96 -5.69 19.80", "H -7.57 -7.07 18.95", "H -7.45 -5.51 19.79", "H -6.39 -8.18 20.90", "H -6.43 -6.62 21.77", "H -8.74 -6.79 21.71"]}, "run_times": ["rev-vdW-DF2 relaxation of a molecule in VASP, with the learned potential PET-MAD-S choosing the steps, 3 runs (39 atoms): 444 to 536 s each on 32 vCPUs (AMD EPYC).", "single points of a molecule in VASP, in rev-vdW-DF2, optB88-vdW, BEEF-vdW (39 atoms): 585 s on 32 vCPUs (AMD EPYC).", "single points of a molecule in VASP, in r²SCAN+rVV10 (39 atoms): 527 s on 32 vCPUs (AMD EPYC).", "rev-vdW-DF2 relaxation of a molecule in VASP, with the learned potential PET-MAD-S choosing the steps (2 atoms): 160 s on 8 vCPUs (AMD EPYC).", "single points of a molecule in VASP, in rev-vdW-DF2, optB88-vdW, BEEF-vdW (2 atoms): 206 s on 8 vCPUs (AMD EPYC).", "single points of a molecule in VASP, in r²SCAN+rVV10 (2 atoms): 183 s on 8 vCPUs (AMD EPYC).", "search over packings with the learned potential PET-MAD-S and D3 (54 atoms): 330 s on 16 vCPUs (AMD EPYC).", "rev-vdW-DF2 relaxation in VASP, with the learned potential PET-MAD-S choosing the steps, 6 runs (54 to 116 atoms): 1,581 to 6,219 s each on 32 vCPUs (AMD EPYC, Intel Xeon).", "rev-vdW-DF2 relaxation in VASP, with the learned potential PET-MAD-S choosing the steps, 6 runs (16 to 40 atoms): 409 to 1,629 s each on 16 vCPUs (AMD EPYC, Intel Xeon).", "single points in VASP, in rev-vdW-DF2, optB88-vdW, BEEF-vdW, 4 runs (54 to 116 atoms): 1,184 to 4,271 s each on 32 vCPUs (AMD EPYC, Intel Xeon).", "single points in VASP, in rev-vdW-DF2, optB88-vdW, BEEF-vdW, 4 runs (16 to 40 atoms): 1,307 to 3,992 s each on 16 vCPUs (AMD EPYC).", "single points in VASP, in r²SCAN+rVV10, 4 runs (16 to 116 atoms): 2,711 to 15,292 s each on 32 vCPUs (AMD EPYC, Intel Xeon).", "single points in VASP, in rev-vdW-DF2, with spin, 2 runs (54 to 116 atoms): 848 to 1,569 s each on 32 vCPUs (AMD EPYC).", "search over packings with the learned potential PET-MAD-S and D3 (116 atoms): 910 s on 32 vCPUs (AMD EPYC)."]}